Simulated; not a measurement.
{"series": "Pairs of an interstitial H with a defect on a site of Ga in wurtzite GaN, at the charge +2", "what_changes": "the partner", "about": "These values are gathered from the members' own records, and the series may have further members that aren't given here. A pair of members is compared in the methods that have both. The methods disagree on it if two put it in opposite orders, each by more than any stated margin, and it's otherwise too close to tell if one is within that margin. Signs are counted likewise. A percentage is null where the mean size is within the margin. Agreement between methods doesn't show that they're right.", "quantities": [{"quantity": "the relaxation volume with the Fermi level tied to the conduction band's edge, in Å³", "methods_and_checks": ["Plane-wave PAW DFT, from supercells' stresses, with each method on its own lattice. Against measurements, and as a share of their mean size, HSE06 missed the volumes of 12 dopants in Si, Ge, GaAs and diamond by 20% on average, the pressure shifts of 16 levels in Si, Ge, GaAs and InP by 19%, and the traceless dipoles of 6 defects in Si and diamond by 26%, with every clear sign right. Most of those levels' shifts are largely the band's own. No other host was checked, and so no oxide or nitride."], "members": [{"member": "Ge on a site of Ga", "note": "In the search this pair lay above its separated parts at every Fermi level, so it isn't bound, and would last only while they can't move.", "HSE06": 19.1, "DD-r²SCAN": 18.6, "r²SCAN": 18.8}, {"member": "Mn on a site of Ga", "note": "In the search this pair lay above its separated parts at every Fermi level, so it isn't bound, and would last only while they can't move.", "HSE06": 19.8, "DD-r²SCAN": 19.6, "r²SCAN": 19.2}, {"member": "Si on a site of Ga", "note": "In the search this pair lay above its separated parts at every Fermi level, so it isn't bound, and would last only while they can't move.", "HSE06": 15.0, "DD-r²SCAN": 14.7, "r²SCAN": 14.6}, {"member": "Sn on a site of Ga", "note": "In the search this pair lay above its separated parts at every Fermi level, so it isn't bound, and would last only while they can't move.", "HSE06": 23.5, "DD-r²SCAN": 23.1, "r²SCAN": 23.4}], "agreement": {"margin": 0.7, "all methods": {"on_each_member's_sign": {"agree": 4, "disagree": 0}, "on_each_pair's_order": {"agree": 5, "disagree": 0, "too_close_to_tell": 1}}, "DD-r²SCAN against HSE06": {"on_each_member's_sign": {"agree": 4, "disagree": 0}, "on_each_pair's_order": {"agree": 5, "disagree": 0, "too_close_to_tell": 1}, "mean_difference": -0.35, "mean_absolute_difference_as_percent_of_the_mean_size": 1.8, "mean_absolute_difference_in_changes_between_members_as_percent_of_their_mean_size": 3.8}, "r²SCAN against HSE06": {"on_each_member's_sign": {"agree": 4, "disagree": 0}, "on_each_pair's_order": {"agree": 5, "disagree": 0, "too_close_to_tell": 1}, "mean_difference": -0.35, "mean_absolute_difference_as_percent_of_the_mean_size": 1.8, "mean_absolute_difference_in_changes_between_members_as_percent_of_their_mean_size": 6.1}}}]}